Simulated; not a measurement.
{"formula": "Ba2MgSb2", "space_group": "Ibam", "property": "infrared spectrum", "method": {"name": "r²SCAN+rVV10, from the harmonic vibrations at Γ and the Born charges, with the response to a field in r²SCAN", "program": "dft", "known_error": "In our tests of r²SCAN on 200 measured infrared and Raman lines of 41 crystals, half of the frequencies were within 1.6% and nine in ten within 7%, soft ones worst, but no intensity was compared with a measurement."}, "notes": ["By symmetry, the optical modes are 4Ag + 5B1g + 3B2g + 3B3g, seen in Raman spectra alone; 2B1u + 4B2u + 4B3u, seen in infrared spectra alone; and 2Au, seen in neither.", "Only a few kinds of bond are examined in naming a mode's motion, so it may also stretch others.", "The lines are at their harmonic, transverse frequencies. Stability away from Γ wasn't calculated. Intensities are areas, averaged over directions and for a mole of the formula as it's written. A relative one has the largest as 100, and is null where symmetry forbids the line. Brackets give the direction of the field that is absorbed. Only the main shares of the kinetic energy are given.", "The values leave out spin–orbit coupling.", "The remaining notes are on the crystal's structure and ground state.", "Without spin–orbit coupling, a narrow gap in r²SCAN+rVV10 of a compound of Sb, Te, Hg or Tl can be too wide as well as too narrow."], "caution": "Some of these results are doubtful; see the notes after them.", "structure": {"cell": {"a": 7.424, "b": 14.312, "c": 7.047}, "sites": [["Ba", "8j", 0.1887, 0.3589, 0], ["Mg", "4a", 0, 0, 0.25], ["Sb", "8j", 0.2141, 0.1128, 0]], "relaxed_in": "r²SCAN+rVV10", "starting_structure": "a guess, made by putting other elements into another crystal's structure, and relaxing or resizing it with learned potentials"}, "values": {"infrared_active_lines": 10, "strongest_line_cm-1": 224, "its_intensity_km_per_mol": 269, "total_intensity_km_per_mol": 1169, "highest_polar_longitudinal_frequency_cm-1": 257, "lines": [{"frequency_cm-1": 57, "symmetry": "B1g", "relative_intensity": null, "raman_active": true, "kinetic_energy": "Sb 70%, Ba 30%"}, {"frequency_cm-1": 58, "symmetry": "B3u (∥ a)", "relative_intensity": 0, "raman_active": false, "kinetic_energy": "Ba 79%, Sb 18%"}, {"frequency_cm-1": 61, "symmetry": "B3g", "relative_intensity": null, "raman_active": true, "kinetic_energy": "Ba 90%"}, {"frequency_cm-1": 62, "symmetry": "Ag", "relative_intensity": null, "raman_active": true, "kinetic_energy": "Ba 59%, Sb 41%"}, {"frequency_cm-1": 68, "symmetry": "B1g", "relative_intensity": null, "raman_active": true, "kinetic_energy": "Ba 86%"}, {"frequency_cm-1": 68, "symmetry": "B2u (∥ b)", "relative_intensity": 10, "raman_active": false, "kinetic_energy": "Ba 74%, Sb 26%"}, {"frequency_cm-1": 72, "symmetry": "Au", "relative_intensity": null, "raman_active": false, "kinetic_energy": "Ba 93%"}, {"frequency_cm-1": 78, "symmetry": "Ag", "relative_intensity": null, "raman_active": true, "kinetic_energy": "Ba 76%, Sb 24%"}, {"frequency_cm-1": 79, "symmetry": "B2g", "relative_intensity": null, "raman_active": true, "kinetic_energy": "Ba 82%, Sb 18%"}, {"frequency_cm-1": 81, "symmetry": "B1g", "relative_intensity": null, "raman_active": true, "kinetic_energy": "Ba 67%, Sb 30%"}, {"frequency_cm-1": 81, "symmetry": "B3u (∥ a)", "relative_intensity": 60, "raman_active": false, "kinetic_energy": "Sb 61%, Ba 39%"}, {"frequency_cm-1": 83, "symmetry": "B1u (∥ c)", "relative_intensity": 87, "raman_active": false, "kinetic_energy": "Ba 49%, Sb 49%"}, {"frequency_cm-1": 83, "symmetry": "B2u (∥ b)", "relative_intensity": 0, "raman_active": false, "kinetic_energy": "Sb 74%, Ba 22%"}, {"frequency_cm-1": 89, "symmetry": "B3g", "relative_intensity": null, "raman_active": true, "kinetic_energy": "Sb 86%"}, {"frequency_cm-1": 91, "symmetry": "B2g", "relative_intensity": null, "raman_active": true, "kinetic_energy": "Sb 77%, Ba 16%"}, {"frequency_cm-1": 93, "symmetry": "Ag", "relative_intensity": null, "raman_active": true, "kinetic_energy": "Ba 61%, Sb 39%"}, {"frequency_cm-1": 104, "symmetry": "B2u (∥ b)", "relative_intensity": 69, "raman_active": false, "kinetic_energy": "Ba 52%, Sb 47%"}, {"frequency_cm-1": 110, "symmetry": "B3u (∥ a)", "relative_intensity": 29, "raman_active": false, "kinetic_energy": "Sb 70%, Ba 29%"}, {"frequency_cm-1": 111, "symmetry": "B1g", "relative_intensity": null, "raman_active": true, "kinetic_energy": "Sb 82%"}, {"frequency_cm-1": 112, "symmetry": "Au", "relative_intensity": null, "raman_active": false, "kinetic_energy": "Sb 93%"}, {"frequency_cm-1": 129, "symmetry": "Ag", "relative_intensity": null, "raman_active": true, "kinetic_energy": "Sb 96%"}, {"frequency_cm-1": 218, "symmetry": "B2g", "relative_intensity": null, "raman_active": true, "kinetic_energy": "Mg 93%", "motion": "stretches Mg–Sb"}, {"frequency_cm-1": 224, "symmetry": "B1u (∥ c)", "relative_intensity": 100, "raman_active": false, "kinetic_energy": "Mg 93%", "motion": "stretches Mg–Sb"}, {"frequency_cm-1": 228, "symmetry": "B3g", "relative_intensity": null, "raman_active": true, "kinetic_energy": "Mg 94%", "motion": "stretches Mg–Sb"}, {"frequency_cm-1": 245, "symmetry": "B2u (∥ b)", "relative_intensity": 38, "raman_active": false, "kinetic_energy": "Mg 90%", "motion": "stretches Mg–Sb"}, {"frequency_cm-1": 249, "symmetry": "B3u (∥ a)", "relative_intensity": 39, "raman_active": false, "kinetic_energy": "Mg 91%", "motion": "stretches Mg–Sb"}, {"frequency_cm-1": 265, "symmetry": "B1g", "relative_intensity": null, "raman_active": true, "kinetic_energy": "Mg 93%", "motion": "stretches Mg–Sb"}]}, "ground_state": {"method": "r²SCAN+rVV10", "program": "dft", "energy_above_hull_meV_per_atom": 0, "magnetic_order": "none"}, "notes_on_the_results": {"notes": ["The second strongest line, at 83 cm⁻¹, is 87% as strong as the strongest, so a small error could make them change places.", "The Born charges, as means over directions and each element's atoms, are 2.58 for Ba, 1.60 for Mg and −3.37 for Sb. A line's dipole needn't follow from the mean Born charges, since their principal values run from 1.24 to 2.14 for Mg."]}, "run_times": {"this_property": ["r²SCAN+rVV10 finite-difference Γ-point phonons with their ground state (10 atoms, 72 k-points): 80 s on 16 vCPUs (AMD EPYC).", "r²SCAN DFPT permittivity and Born charges with their ground state (10 atoms, 72 k-points, 324-point k-mesh for the density and further k-points of its own for the field's response): 2.5 min on 16 vCPUs (AMD EPYC).", "Together these used 61 vCPU-minutes."]}}